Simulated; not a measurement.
{"title": "Diffusion of Cu through NiSi₂, as an interstitial", "series": ["Cu in silicides, between the sites", "Guests in NiSi₂, between the sites"], "method": "Plane-wave PAW DFT in our DFT code, in a neutral periodic cell of the ideal crystal, of fixed size, at 0 K, with no zero-point energy or spin–orbit coupling. The learned potential PET-MAD-S 1.6 proposed starting structures, and gives none of the values. r²SCAN relaxed them with quicker settings: a 2×2×2 k-mesh, a smearing of 0.2 eV, coarser grids, larger cores for a host's late metals, and plane waves that fade out around 390 eV. r²SCAN's energies are single points at those structures, on a 5×5×5 mesh (interpolated from a coarser one) with that cutoff at 510 eV and a search for lower electronic and magnetic states, and are extrapolated from a smearing of 0.1 eV to none. PBEsol, RPBE and optB86b-vdW gave single points on the coarse mesh, with spin only where r²SCAN has moments and with those structures stretched to each one's own lattice, and take r²SCAN's correction for the mesh.", "search": "The potential found 6 forms and tried 37 paths between them. r²SCAN then made 11 relaxations, screened the saddles that could matter by single points, and made 1 climbing-image elastic band, from bent starts. No saddle's vibrations were calculated. The search lets the guest push out a host atom that stays near, but adds no other defect to the ideal crystal. This is diffusion through the perfect lattice, while in a real film grain boundaries are often much faster.", "definitions": "The migration barrier is the highest saddle of the lowest path found on which the guest can travel without end, over the defect's lowest form. The highest saddle over the guest's own element is the solution energy plus the barrier. The guest comes from face-centred cubic Cu. A relaxation volume is by how much the defect would swell a free crystal, and directions are on the conventional cell's three axes.", "known_errors": "Interstitials' barriers in compounds haven't been checked against measurements. In tests, a final mesh 1.6 times as dense moved 9 barriers by 0.01 eV on average (0.4% of their size, and 0.03 eV at most), and 21 vacancies' formation energies by 0.03 eV on average (1.4% of their size, and 0.13 eV at most). Cells of twice the size moved 14 barriers by 0.09 eV on average (3.0% of their size, and 0.39 eV at most), and 12 vacancies' formation energies by 0.07 eV on average (2.3% of their size, and 0.29 eV at most). VASP in our DFT code's place moved 7 barriers by 0.01 eV on average (0.3% of their size, and 0.02 eV at most), and 4 vacancies' formation energies by 0.01 eV on average (0.3% of their size, and 0.02 eV at most). The search can miss a lower path or form. Of 53 routes that a test searched again, twice as hard and with other potentials, 4 ended with a saddle or a resting form over 0.1 eV lower, and 2 with one that much higher, by up to 23% of the barrier. ", "host": {"name": "NiSi₂", "structure": "fluorite", "space_group": "Fm-3m (225)", "r²SCAN lattice constants, Å": [5.386, 5.386, 5.386], "r²SCAN bulk modulus, GPa": 161, "supercell": "192 sites, at least 15.23 Å from their images", "formation energy, eV per atom": {"r²SCAN": -0.35, "PBEsol": -0.45, "RPBE": -0.31, "optB86b-vdW": -0.33}, "r²SCAN mean Bader charges, e": {"Ni": -0.97, "Si": 0.49}, "r²SCAN chemical potentials, in eV from the pure elements'": {"Ni-rich (where Si vacancies cost nothing)": {"Ni": -0.71, "Si": -0.17}, "Si-rich": {"Ni": -1.05, "Si": 0.0}}}, "values": {"migration barrier, eV": {"r²SCAN": 1.34, "PBEsol": 1.27, "RPBE": 1.2, "optB86b-vdW": 1.2}, "solution energy, eV": {"r²SCAN": 2.44, "PBEsol": 2.06, "RPBE": 2.03, "optB86b-vdW": 2.12}, "highest saddle over the guest's own element, eV": {"r²SCAN": 3.78, "PBEsol": 3.33, "RPBE": 3.22, "optB86b-vdW": 3.33}, "directions": "That barrier is for travel in all three dimensions.", "agreement": "r²SCAN, PBEsol, RPBE and optB86b-vdW put the migration barrier from 1.20 to 1.34 eV, a spread of 10% of r²SCAN's value."}, "rates": {"about": "Each is log₁₀ of a rate in s⁻¹, as ν exp(−E/kT) with that functional's energy. ν is 4 THz, the frequency in a sine-shaped well of the limiting hop's r²SCAN height, length and mass. That leaves out the entropy and the number of equivalent hops, which can add two or more decades, and an error of 0.1 eV is 0.75 decades at 400 °C.", "one interstitial's passages over the highest saddle": {"100 °C": {"r²SCAN": -5.5, "PBEsol": -4.6, "RPBE": -3.6, "optB86b-vdW": -3.7}, "400 °C": {"r²SCAN": 2.6, "PBEsol": 3.1, "RPBE": 3.6, "optB86b-vdW": 3.6}, "800 °C": {"r²SCAN": 6.3, "PBEsol": 6.6, "RPBE": 7.0, "optB86b-vdW": 6.9}}}, "the lowest form, in r²SCAN": {"form": "The guest lies off the sites, 2.33 Å from the nearest.", "guest's nearest atoms' distances, Å": {"Si": [2.44, 2.44, 2.44, 2.44, 2.44, 2.44, 2.44, 2.44], "Ni": [2.69, 2.69, 2.69, 2.7, 2.7, 2.7]}, "guest's Bader charge, e": 0.13, "guest's Bader volume, Å³": 9.5, "guest's moment, μB": 0.0, "relaxation volume, Å³": 10.9, "atoms around the guest (x y z from it, Å)": "Si -1.41 -1.41 -1.41; Si -1.41 1.41 -1.41; Si -1.41 1.41 1.41; Si -1.41 -1.41 1.41; Si 1.41 1.41 1.41; Si 1.41 1.41 -1.41; Si 1.41 -1.41 -1.41; Si 1.41 -1.41 1.41; Ni -2.69 0.00 0.00; Ni 0.00 0.00 2.69; Ni 0.00 0.00 -2.69; Ni 2.70 0.00 0.00; Ni 0.00 2.70 0.00; Ni 0.00 -2.70 0.00"}, "the highest saddle, in r²SCAN": {"on a hop in which": "the guest moves 2.24 Å and an atom of Si moves 1.81 Å", "guest's nearest atoms' distances, Å": {"Si": [2.23, 2.27, 2.28, 2.42, 2.74, 2.81, 2.82], "Ni": [2.38, 2.44, 2.44]}, "guest's Bader charge, e": -0.17, "guest's Bader volume, Å³": 11.2, "guest's moment, μB": 0.0, "relaxation volume, Å³": 14.7, "atoms around the guest (x y z from it, Å)": "Si -1.57 0.19 -1.57; Si -0.93 0.86 1.89; Si 1.89 0.86 -0.93; Ni 0.56 2.24 0.56; Si -0.91 -2.04 -0.92; Ni -2.30 -0.60 0.53; Ni 0.54 -0.61 -2.30; Si 1.86 0.81 1.85; Si -0.89 -1.93 1.84; Si 1.85 -1.93 -0.89; Si 1.82 -1.89 1.81; Ni 0.46 -0.55 3.18; Ni 3.19 -0.55 0.46; Ni 0.47 -3.27 0.47"}, "path": {"about": "Energies here are r²SCAN's with the quicker settings, over form A, which is the lowest with the final ones. These hops can be repeated without end, and each round advances the guest by 1.9 Å along [1 1 0] on average.", "forms": {"A": {"energy, eV": 0.0, "form": "The guest lies off the sites, 2.33 Å from the nearest."}, "B": {"energy, eV": 0.78, "form": "The guest is on a site of Si, 0.35 Å from its centre. An atom of Si lies off the sites, 2.19 Å from the guest."}}, "hops": [{"from": "A", "to": "B", "in which": "the guest moves 2.24 Å and an atom of Si moves 1.81 Å", "top, eV": 1.33}, {"from": "B", "to": "A", "in which": "the guest moves 2.24 Å and an atom of Si moves 1.81 Å", "top, eV": 1.33}]}, "run_times": ["r²SCAN relaxation of the perfect supercell, in our DFT code (192 atoms): 103 s on 16 vCPUs (AMD EPYC).", "r²SCAN single points at the full cutoff, on the fine mesh with a search for lower electronic states, and on the coarse mesh, in our DFT code, 3 runs (192 to 193 atoms): 70 to 83 s each on one H100.", "single points in PBEsol, RPBE, optB86b-vdW, in our DFT code, 2 runs (192 to 193 atoms): 13 to 22 s each on one H100.", "relaxations of a reference crystal or molecule in each functional, in our DFT code, 8 runs (1 to 8 atoms): 6 to 19 s each on 8 vCPUs (AMD EPYC).", "a search for forms and paths with the learned potential PET-MAD-S 1.6, which only proposes structures, 2 runs (193 atoms): 1,906 to 2,385 s each on 16 vCPUs (AMD EPYC).", "a stretch of the search for the lowest path, which is many r²SCAN relaxations and elastic bands, in our DFT code (193 atoms): 77 s on one H100."]}